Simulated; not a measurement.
{"series": "Ordered monolayers: R = 12,12,12-trifluorododecyl; bare Au(111); 3.43 molecules per nm²", "what_changes": "the head", "about": "These values are gathered from the members' own records, and the series may have further members that aren't given here. A pair of members is compared in the methods that have both. The methods disagree on it if two put it in opposite orders, each by more than any stated margin, and it's otherwise too close to tell if one is within that margin. Signs are counted likewise. A percentage is null where the mean size is within the margin. Agreement between methods doesn't show that they're right.", "quantities": [{"quantity": "the energy of the equation, per molecule, in eV", "methods_and_checks": ["Plane-wave PAW DFT in VASP 6.6.1, at 0 K with no vibrations. rev-vdW-DF2 relaxed the structures, and r²SCAN+rVV10, optB88-vdW and BEEF-vdW are single points on those. These calculations missed our marks against measured monolayers, as their changes of work function are off by 69 to 87%, mostly too negative, and their energies are unchecked. A second, harder search of 55 random layers found a packing over 0.1 eV lower for 3 of them, by up to 0.3 eV (16%). It moved their changes of work function, which depend strongly on the packing, by about 0.14 eV (12%) on average, and by up to 1.6 eV."], "members": [{"member": "R–COOH → RCOO* + ½ H₂", "rev-vdW-DF2": -0.69, "r²SCAN+rVV10": -0.77, "optB88-vdW": -1.18, "BEEF-vdW": -0.36}, {"member": "R–PO(OH)₂ → RPO₃H* + ½ H₂", "rev-vdW-DF2": -1.38, "r²SCAN+rVV10": -1.54, "optB88-vdW": -1.9, "BEEF-vdW": -0.88}], "agreement": {"margin": 0.1, "all methods": {"on_each_member's_sign": {"agree": 2, "disagree": 0}, "on_each_pair's_order": {"agree": 1, "disagree": 0}}, "r²SCAN+rVV10 against rev-vdW-DF2": {"on_each_member's_sign": {"agree": 2, "disagree": 0}, "on_each_pair's_order": {"agree": 1, "disagree": 0}, "mean_difference": -0.12, "mean_absolute_difference_as_percent_of_the_mean_size": 11.6, "mean_absolute_difference_in_changes_between_members_as_percent_of_their_mean_size": 11.6}, "optB88-vdW against rev-vdW-DF2": {"on_each_member's_sign": {"agree": 2, "disagree": 0}, "on_each_pair's_order": {"agree": 1, "disagree": 0}, "mean_difference": -0.505, "mean_absolute_difference_as_percent_of_the_mean_size": 48.8, "mean_absolute_difference_in_changes_between_members_as_percent_of_their_mean_size": 4.3}, "BEEF-vdW against rev-vdW-DF2": {"on_each_member's_sign": {"agree": 2, "disagree": 0}, "on_each_pair's_order": {"agree": 1, "disagree": 0}, "mean_difference": 0.415, "mean_absolute_difference_as_percent_of_the_mean_size": 40.1, "mean_absolute_difference_in_changes_between_members_as_percent_of_their_mean_size": 24.6}}}, {"quantity": "the change of work function, in eV", "methods_and_checks": ["Plane-wave PAW DFT in VASP 6.6.1, at 0 K with no vibrations. rev-vdW-DF2 relaxed the structures, and r²SCAN+rVV10, optB88-vdW and BEEF-vdW are single points on those. These calculations missed our marks against measured monolayers, as their changes of work function are off by 69 to 87%, mostly too negative, and their energies are unchecked. A second, harder search of 55 random layers found a packing over 0.1 eV lower for 3 of them, by up to 0.3 eV (16%). It moved their changes of work function, which depend strongly on the packing, by about 0.14 eV (12%) on average, and by up to 1.6 eV."], "members": [{"member": "R–COOH → RCOO* + ½ H₂", "rev-vdW-DF2": 0.03, "r²SCAN+rVV10": 0.16, "optB88-vdW": 0.07, "BEEF-vdW": 0.26}, {"member": "R–PO(OH)₂ → RPO₃H* + ½ H₂", "rev-vdW-DF2": -0.07, "r²SCAN+rVV10": 0.07, "optB88-vdW": -0.03, "BEEF-vdW": 0.17}], "agreement": {"margin": 0.3, "all methods": {"on_each_member's_sign": {"agree": 0, "disagree": 0, "too_close_to_tell": 2}, "on_each_pair's_order": {"agree": 0, "disagree": 0, "too_close_to_tell": 1}}, "r²SCAN+rVV10 against rev-vdW-DF2": {"on_each_member's_sign": {"agree": 0, "disagree": 0, "too_close_to_tell": 2}, "on_each_pair's_order": {"agree": 0, "disagree": 0, "too_close_to_tell": 1}, "mean_difference": 0.135, "mean_absolute_difference_as_percent_of_the_mean_size": null, "mean_absolute_difference_in_changes_between_members_as_percent_of_their_mean_size": null}, "optB88-vdW against rev-vdW-DF2": {"on_each_member's_sign": {"agree": 0, "disagree": 0, "too_close_to_tell": 2}, "on_each_pair's_order": {"agree": 0, "disagree": 0, "too_close_to_tell": 1}, "mean_difference": 0.04, "mean_absolute_difference_as_percent_of_the_mean_size": null, "mean_absolute_difference_in_changes_between_members_as_percent_of_their_mean_size": null}, "BEEF-vdW against rev-vdW-DF2": {"on_each_member's_sign": {"agree": 0, "disagree": 0, "too_close_to_tell": 2}, "on_each_pair's_order": {"agree": 0, "disagree": 0, "too_close_to_tell": 1}, "mean_difference": 0.235, "mean_absolute_difference_as_percent_of_the_mean_size": null, "mean_absolute_difference_in_changes_between_members_as_percent_of_their_mean_size": null}}}]}